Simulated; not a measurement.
{"film": "amorphous In–Ga–Zn oxide (In:Ga:Zn = 4:1:1)", "defect": "an added N₂ molecule", "series": "N₂ molecules in amorphous In–Ga–Zn oxide (In:Ga:Zn = 4:1:1), from site to site", "method": "Plane-wave PAW DFT in our DFT code, at the one k-point (¼, ¼, ¼) and at the film's own fixed lattice. r²SCAN found the structures, with the middle of a smooth cutoff at 330 eV in the searches and then at 540 eV. HSE06, DD-PBE0 and HISS are single points at those structures, at 510 eV. DD-PBE0 has 1/ε∞ = 0.257 of exact exchange, by the film's calculated ε∞, and HISS is a double range-separated hybrid. An even number of electrons was relaxed without spin, and then tested for a lower magnetic state in r²SCAN, but not in the hybrids. \"HSE06, relaxed\" is no single point, but has each structure converged again in HSE06. At each charge DFT relaxed starting structures about the site. Where a first round of those gave a form of the wanted sort, with an even number of electrons, a learned potential proposed more. The lowest form of that sort was taken, which needn't be the lowest in the cell. Where hops were searched, it then settled, step by step, into any lower minimum that it reaches with its charge kept, either over less than 0.2 eV or, if that minimum is no hop away, by a way no higher than its lowest hop. The film wasn't annealed about it. Only whole, neutral N₂ was searched. The first starts lay within about 3.5 Å of the chosen O, and were followed wherever they relaxed to. No dispersion correction was added, which would lower a molecule's energy in the film. Its turning and rattling are treated as harmonic vibrations, which is crude in a wide void. A hop moves the defect by over 1.5 Å, or changes which anions are bonded to each other. It keeps its charge all the way, and in r²SCAN has a barrier back of at least 0.15 eV. Ways on which the charge leaves for a band weren't aimed at, and don't count. A hop may only cross the void that it's in, and leaving that can take several times as much, so the lowest doesn't show how mobile it is. It starts beside its cell's widest void, so the barriers to leaving that are probably higher than those between narrower places. A hop's barrier is r²SCAN's highest saddle over the start, with no zero-point energy or correction for images. Where it has several, those within 0.1 eV of that one were tested too, and some lower ones, as where its prefactor is large. Its rate adds the waiting time over any of them that lengthens the wait by a quarter or more in some method. An untested one may still be the slowest. A rate is along that one way, and counts no time in any minimum but the start. A hop's end may fall further. A single hop may be undone, so these aren't the activation energies of diffusion. Climbing-image nudged elastic bands (NEBs) ran towards the likeliest neighbouring minima. A saddle was sought at each hump, and any that converged was relaxed down both sides, until saddles, or NEBs with no hump, joined the two ends, or a few rounds had run. The lowest hops found are given, with each sort of end in turn. Rates are from harmonic transition-state theory with quantum modes and no thermal expansion, times Skodje and Truhlar's tunnelling factor for a parabolic barrier. A prefactor is one saddle's rate divided by exp(−barrier/kT), so it includes the zero-point energy, which the barrier leaves out. Every method's rate has r²SCAN's prefactor, in which any other mode within 15 cm⁻¹ of zero counts as 15. The modes are the whole cell's, at the lower cutoff. Structures and charges are r²SCAN's. A way that was still unjoined after a few rounds of NEBs was dropped, unless those put it under every joined hop, in which case more were run. In, Ga and Zn count as bonded to O, F or N within 2.65, 2.35 and 2.5 Å, and to Cl within 0.35 more. Two anions are bonded within 2.1 Å, or 2.3 with Cl. A metal's count of O leaves out an added O₂. Its bond to O is broken or made if it passes that length by 0.15 Å on both sides.", "film's_making": "The film is modelled by 7 cubic, periodic and stoichiometric cells of 174 atoms, with no surface and no hydrogen of their own. A learned potential cooled each from a melt, at 10 K/ps from 1,900 to 700 K, at no pressure. 1 more of this film's cells was dropped for beginning to crystallise. r²SCAN relaxed the cells to zero pressure, though a cube keeps a shear stress of about 1 GPa, and aged them: it put a vacancy (neutral, and +2) or a proton at each O, or a hydride beside each metal atom, relaxed, undid that and relaxed again, and kept any form that was over 0.04 eV lower with no O–O or metal–metal bond. A wider search can still find lower ones. A sputtered or ALD film isn't made so, and its structure may differ.", "known_errors": "At 14 sites of seven such defects in two compositions, r²SCAN's search was repeated with about twice the starts and paths. Two, of F and Cl in an O's place, found lower starts and hadn't ended. Of the others' 14 lowest barriers, eight stayed within 0.05 eV, and six fell, by 3 to 23%, so a lower hop is often missed. Converged again in cells four times as large, in r²SCAN at the lower cutoff, 13 barriers moved by 0.06 eV (root mean square; 4% of their mean), and one of them by about 20%. Another, which moves 26 atoms, didn't converge there. At the same structures, 94 r²SCAN barriers, none of them O₂'s, differed in VASP by 0.05 eV (root mean square; 4% of their mean), and the oxide ion's by 9%. Against the RPA at the same structures, 131 barriers of F, Cl, N₂ and the oxide ion differed by 8% in r²SCAN, 4% in HSE06, 5% in DD-PBE0 and 14% in HISS (root mean squares, over their mean of 1.3 eV). These defects' prefactors weren't tested, and nor was the harmonic approximation.", "lab_check": "We know of no measured barrier or rate that is surely this defect's, so these values are unchecked.", "cell": {"atoms": "In48 Ga12 Zn12 O102", "side_Å": 13.24, "film's_density_g/cm³": 6.37}, "site": "cell 7, site 91, an O that was chosen beside its cell's widest void", "charges": [{"charge": "0", "start": {"it_is": "an N₂ molecule", "bonds": ["N–N at 1.096 Å"], "its_anions": [{"atom": "N", "its_metals_(and_how_many_O_each_has)": "Zn at 2.42 Å (4 O)", "Bader_charge_e": -0.07}, {"atom": "N", "its_metals_(and_how_many_O_each_has)": "none", "Bader_charge_e": -0.02}]}, "search": "12 relaxations at neighbouring places, 15 NEBs and 14 saddles, some of which may be the same", "hops": [{"hop": "N₂ moves to another place", "its_move_Å": 4.14, "saddles_on_the_way": 2, "film's_change": {"furthest_move": "N by 4.77 Å", "move_over_0.5_Å": "2 N, 6 O, 2 In and 1 Ga", "bonds_broken": "5 In–O", "bonds_made": "4 In–O and 1 Ga–O"}, "saddle": {"its_unstable_mode_moves_most": "N", "bonds": ["N–N at 1.100 Å"], "its_anions": [{"atom": "N", "its_metals_(and_how_many_O_each_has)": "none", "Bader_charge_e": -0.03}, {"atom": "N", "its_metals_(and_how_many_O_each_has)": "In at 2.42 Å (5 O)", "Bader_charge_e": -0.1}], "atoms_within_3.5_Å_of_the_moving_N_xyz": "N 0.00 0.00 0.00; N -1.01 0.17 0.40; In 1.41 0.89 1.75; O 0.38 -2.10 -1.31; Zn 0.97 -0.63 -2.39; O 0.23 2.62 -0.55; O 0.24 -0.76 2.65; Ga -1.13 1.97 -1.63; O -0.69 0.42 -2.73; O -0.33 2.09 2.26; In -1.41 -2.73 -0.42; O -2.58 -1.56 1.17; O 2.80 1.64 0.45; O -2.72 1.68 -0.75", "imaginary_wavenumber_cm⁻¹": 61}, "end": {"it_is": "an N₂ molecule", "bonds": ["N–N at 1.096 Å"], "its_anions": [{"atom": "N", "its_metals_(and_how_many_O_each_has)": "none", "Bader_charge_e": -0.05}, {"atom": "N", "its_metals_(and_how_many_O_each_has)": "In at 2.46 Å (5 O)", "Bader_charge_e": -0.06}]}, "end_over_the_start_eV": {"r²SCAN": 1.09, "HSE06": 1.21, "DD-PBE0": 1.23, "HISS": 1.45, "HSE06, relaxed": 1.21}, "barrier_eV": {"r²SCAN": 1.26, "HSE06": 1.36, "DD-PBE0": 1.37, "HISS": 1.55, "HSE06, relaxed": 1.37}, "barrier's_range_across_methods": {"eV": 0.29, "percent_of_their_mean": 21}, "zero-point_change_eV": -0.04, "rates": {"100 °C": {"prefactor_THz": 6.0, "log10_of_the_rate_per_second": {"r²SCAN": -4.3, "HSE06": -5.6, "DD-PBE0": -5.7, "HISS": -8.2, "HSE06, relaxed": -5.7}, "range_in_decades": 3.9}, "250 °C": {"prefactor_THz": 4.8, "log10_of_the_rate_per_second": {"r²SCAN": 0.5, "HSE06": -0.4, "DD-PBE0": -0.5, "HISS": -2.3, "HSE06, relaxed": -0.5}, "range_in_decades": 2.8}, "400 °C": {"prefactor_THz": 4.3, "log10_of_the_rate_per_second": {"r²SCAN": 3.2, "HSE06": 2.5, "DD-PBE0": 2.4, "HISS": 1.0, "HSE06, relaxed": 2.4}, "range_in_decades": 2.2}}}], "barriers_of_the_other_hops_that_were_found,_in_r²SCAN_at_the_lower_cutoff_eV": [1.59, 2.41], "notes": ["r²SCAN's search also met a minimum 0.30 eV under the start, with the defect 0.5 Å away and 8 of the atoms moved by over 0.5 Å."]}], "note_on_the_runs": "A run of rough relaxations has up to four, with the time of all and the steps of the longest.", "run_times": ["rough r²SCAN relaxations of a search, in our DFT code, 3 runs (176 atoms): 1,328 to 4,267 s each on 4 vCPUs (AMD EPYC, Intel Xeon).", "rough r²SCAN bands, with their saddles and descents, in our DFT code, 15 runs (176 atoms): 565 to 5,930 s each on 4 vCPUs (AMD EPYC, Intel Xeon).", "r²SCAN saddle search and single point, in our DFT code (176 atoms): 496 s on 8 vCPUs (Intel Xeon).", "single points in HSE06, DD-PBE0, HISS, with the search for lower states, in our DFT code, 2 runs (176 atoms): 45 to 52 s each on one H100.", "HSE06 saddle search and single point, in our DFT code (176 atoms): 39 s on one H100.", "r²SCAN relaxation and single point, in our DFT code (176 atoms): 514 s on 8 vCPUs (Intel Xeon).", "HSE06 relaxation and single point, in our DFT code (176 atoms): 36 s on one H100.", "the whole cell's rough r²SCAN force constants, by finite differences, in our DFT code, 2 runs (176 atoms): 237 to 243 s each on one H100."]}